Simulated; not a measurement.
{"formula": "Ca3NiIn3Si2", "space_group": "P-62m", "property": "plasma frequency and Fermi velocity", "method": {"name": "r²SCAN", "program": "The DFT code and BoltzTraP2 26.3.1", "known_error": "In our tests on 28 metals, its plasma frequencies missed the measured ones by 13% in the median and were mostly too high, most of all in the magnets Fe and FeSn, at 1.7 and 2.6 times the measured."}, "notes": ["BoltzTraP2 interpolated the bands from 96 irreducible k-points. The sums over the Fermi surface are at 300 K, without spin–orbit coupling. The plasma frequency is Drude's, unscreened. All electrons are taken to have one mean free path λ, which isn't calculated. Correlations that make electrons heavier are left out."], "structure": {"cell": {"a": 7.253, "c": 4.337}, "sites": [["Ca", "3f", 0.4132, 0, 0], ["Ni", "1a", 0, 0, 0], ["In", "3g", 0.7569, 0, 0.5], ["Si", "2d", "1/3", "2/3", 0.5]], "relaxed_in": "r²SCAN", "starting_structure": "a guess, made by putting other elements into a known structure and scaling its cell"}, "values": {"plasma_frequency_eV": 3.2, "rms_fermi_velocity_1e5_m_per_s": 5.66, "resistivity_times_mean_free_path_1e-16_ohm_m2": 29.2, "lowest_plasma_frequency_eV": 3.14, "highest_plasma_frequency_eV": 3.31, "resistivity_times_mean_free_path_along_best_axis_1e-16_ohm_m2": 24.5, "resistivity_times_mean_free_path_along_worst_axis_1e-16_ohm_m2": 32.3}, "ground_state": {"method": "r²SCAN", "program": "dft", "energy_above_hull_meV_per_atom": 135, "magnetic_order": "none"}, "notes_on_the_results": {"notes": ["The plasma frequency is 3.14 eV in the ab plane and 3.31 along c, with a root mean square of 3.20. On their own k-mesh, these sums have 0.27 states per eV and atom at the Fermi level.", "The resistivity times λ is 32.3 × 10⁻¹⁶ Ω m² in the ab plane and 24.5 along c, with a harmonic mean of 29.2."]}, "run_times": {"this_property": ["r²SCAN single point with band energies, 2 runs (9 atoms, 324 k-points): 18 s (bands at 48 k-points) and 27 s (bands at 96 k-points) on 4 vCPUs (AMD EPYC).", "r²SCAN single point with band energies (9 atoms, 324 k-points, bands at 320 k-points): 17 s on 16 vCPUs (AMD EPYC).", "BoltzTraP2, band interpolation and Boltzmann transport, 2 runs (9 atoms): 5 s (6 bands, 96 irreducible k-points) and 6 s (5 bands, 48 irreducible k-points) on 4 vCPUs (AMD EPYC).", "Together these used 8.3 vCPU-minutes."]}}